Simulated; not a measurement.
{"material": "amorphous Si₂₀Te₈₀", "family": "chalcogenide glasses", "design": {"Ge": 0, "As": 0, "Sb": 0, "Si": 20, "Ga": 0, "chalcogens": {"Te": 100}}, "nominal_atomic_percent": {"Si": 20, "Te": 80.0}, "method": "One small cell of this glass, which a learned potential quenched from the melt. r²SCAN-D3 in the DFT code relaxed the atoms without spin, in a cell whose volume the potential had set, and HSE06 was run on the result. A gap lies between a cell's highest filled and lowest empty levels at Γ. The gap without tail states leaves about four orbitals per hundred atoms out of each band. The formation energy is from the elements' crystals, with no correction. The quench is many orders of magnitude faster than any real melt's, and the glass has no hydrogen or pores, so a deposited film may be denser or lighter. This composition may crystallise or unmix when it is really melted. In tests r²SCAN-D3 lowered the potential's resting cells by 20 to 75 meV/atom, so the potential's structures are approximate.", "check_against_measurements": "None of these values has been checked against measurements.", "atoms_in_the_cell": {"Si": 16, "Te": 64}, "shows_crystalline_order": false, "formation_energy_ev_per_atom": 0.043, "r2scan_gap_ev": 0.614, "r2scan_gap_without_tail_states_ev": 1.124, "hse06_gap_ev": 0.995, "hse06_gap_without_tail_states_ev": 1.519, "relaxation": {"converged": true, "steps": 29, "energy_change_ev": -3.144, "largest_force_left_ev_per_angstrom": 0.048}, "structure_from_the_learned_potential": {"cubic_cell_side_angstrom": 14.331, "positions_angstrom": {"Si": [[11.751, 13.522, 2.803], [0.792, 12.154, 8.898], [4.829, 11.729, 2.009], [5.43, 2.858, 12.468], [13.9, 5.768, 2.681], [7.045, 1.097, 6.756], [6.392, 7.8, 9.506], [2.761, 8.688, 0.982], [12.093, 0.172, 13.66], [9.368, 4.959, 5.629], [13.904, 6.472, 0.437], [13.476, 3.505, 12.573], [12.839, 12.396, 5.964], [6.993, 12.842, 8.535], [7.18, 4.092, 5.633], [10.393, 11.662, 3.174]], "Te": [[1.012, 5.148, 13.211], [11.186, 10.574, 5.317], [8.637, 6.637, 9.059], [5.526, 5.645, 4.575], [9.197, 7.336, 6.405], [3.844, 6.303, 6.778], [1.868, 10.54, 7.29], [11.026, 0.398, 11.407], [11.113, 4.036, 13.317], [3.474, 2.929, 10.873], [3.442, 10.956, 0.052], [12.43, 8.639, 8.001], [11.423, 4.604, 9.365], [5.702, 9.147, 7.494], [8.786, 8.331, 2.877], [12.03, 0.285, 5.045], [13.708, 3.165, 10.077], [10.495, 0.71, 1.217], [4.585, 2.888, 0.521], [10.801, 10.224, 11.29], [12.842, 12.096, 13.89], [0.304, 8.872, 0.372], [1.968, 5.249, 3.169], [14.205, 1.51, 13.936], [3.107, 2.132, 5.516], [6.794, 4.987, 12.035], [9.372, 12.545, 11.913], [12.588, 3.71, 3.254], [10.914, 3.424, 6.914], [11.523, 6.701, 13.975], [12.644, 12.485, 8.48], [7.043, 0.949, 12.058], [7.119, 12.144, 1.02], [7.742, 5.077, 0.432], [3.92, 6.82, 14.132], [3.056, 9.366, 10.568], [13.076, 7.75, 3.981], [0.835, 11.911, 5.087], [2.444, 0.375, 11.344], [13.998, 12.674, 2.038], [6.544, 7.481, 1.087], [3.535, 0.342, 0.269], [13.819, 6.799, 6.46], [4.783, 5.916, 10.041], [6.406, 3.257, 7.887], [8.963, 8.473, 12.406], [8.037, 10.63, 7.942], [1.801, 0.114, 8.647], [3.94, 13.908, 2.931], [5.74, 13.152, 10.736], [1.372, 2.502, 3.381], [1.112, 11.237, 11.231], [1.64, 7.168, 9.577], [3.004, 8.424, 3.492], [10.477, 9.89, 1.379], [5.358, 13.569, 6.741], [6.475, 9.342, 11.518], [5.042, 10.238, 4.034], [13.414, 7.896, 10.473], [2.175, 4.085, 7.22], [10.025, 4.859, 3.169], [7.48, 1.901, 4.41], [8.07, 12.525, 3.589], [8.918, 0.103, 8.105]]}}, "structure_relaxed_by_dft": {"cubic_cell_side_angstrom": 14.331, "positions_angstrom": {"Si": [[11.689, 13.464, 2.836], [0.981, 12.488, 8.738], [5.131, 11.316, 1.87], [4.851, 2.605, 12.432], [13.729, 5.869, 2.782], [7.42, 1.051, 6.675], [6.643, 7.685, 9.386], [2.686, 8.58, 0.962], [12.118, 0.122, 13.715], [9.635, 5.32, 5.608], [13.719, 6.553, 0.526], [13.33, 3.502, 12.545], [12.839, 12.975, 6.087], [6.795, 12.738, 8.48], [7.631, 4.104, 5.71], [10.434, 11.613, 3.495]], "Te": [[0.735, 5.196, 13.236], [11.376, 10.94, 5.747], [9.07, 6.999, 9.214], [5.749, 5.602, 4.776], [9.251, 7.679, 6.432], [3.892, 5.68, 6.882], [1.886, 11.032, 6.889], [11.08, 0.671, 11.508], [10.952, 4.21, 13.073], [2.793, 3.196, 11.036], [3.83, 10.562, 14.155], [12.909, 8.649, 7.972], [11.105, 4.303, 9.368], [5.635, 8.961, 7.469], [8.64, 8.399, 3.402], [11.803, 0.597, 4.89], [13.481, 2.935, 10.066], [10.408, 0.551, 1.197], [4.097, 2.383, 0.495], [10.202, 10.611, 11.134], [12.778, 12.041, 13.864], [0.364, 8.853, 0.038], [1.671, 5.097, 3.552], [14.122, 1.64, 14.078], [3.368, 2.051, 4.926], [6.623, 4.462, 12.183], [9.078, 13.087, 11.852], [12.25, 3.809, 2.866], [11.64, 4.094, 6.525], [11.415, 6.846, 13.86], [12.913, 13.272, 8.578], [6.44, 0.963, 11.35], [7.411, 12.088, 1.141], [7.628, 4.745, 0.427], [3.792, 6.391, 0.329], [3.027, 9.739, 9.77], [13.187, 7.974, 4.101], [0.849, 13.049, 5.195], [1.685, 0.675, 11.404], [13.939, 12.607, 2.026], [6.32, 7.078, 1.435], [3.322, 14.035, 0.224], [0.297, 7.146, 6.345], [5.033, 5.729, 9.525], [7.204, 3.174, 8.002], [8.643, 9.072, 12.758], [7.801, 10.671, 7.529], [2.768, 14.287, 8.892], [3.865, 13.257, 2.842], [5.784, 12.547, 10.829], [0.742, 2.515, 4.104], [1.013, 11.241, 10.955], [1.849, 7.116, 9.959], [2.44, 8.961, 3.453], [10.632, 9.659, 1.904], [5.408, 13.845, 6.659], [6.172, 8.94, 11.529], [5.197, 9.429, 3.574], [13.53, 7.502, 10.377], [3.086, 2.89, 7.492], [9.996, 5.673, 3.093], [7.91, 1.96, 4.377], [8.043, 12.41, 3.824], [8.967, 14.03, 8.185]]}}, "run_times": ["a learned potential's quench at 0.5 K/ps in LAMMPS, 4 melts to a run, 4 runs (400 atoms): 5,712 to 5,797 s each on 4 vCPUs (AMD EPYC).", "a learned potential's quench of 6 small cells in LAMMPS (80 atoms): 185 s on 4 vCPUs (AMD EPYC).", "r²SCAN-D3 relaxation, 6 runs (80 atoms): 389 to 1,186 s each on 16 vCPUs (AMD EPYC, Intel Xeon).", "r²SCAN-D3 single point, 6 runs (80 atoms): 29 to 65 s each on 16 vCPUs (Intel Xeon).", "HSE06 single point, 6 runs (80 atoms): 264 to 560 s each on 16 vCPUs (Intel Xeon)."]}